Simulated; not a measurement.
{"series": "Thermal ALD on Ni₂Al₃(10-11) from Ni(EtCp)2", "what_changes": "the co-reactant", "about": "These values are gathered from the members' own records, and the series may have further members that aren't given here. A pair of members is compared in the methods that have both. The methods disagree on it if two put it in opposite orders, each by more than any stated margin, and it's otherwise too close to tell if one is within that margin. Signs are counted likewise. A percentage is null where the mean size is within the margin. Agreement between methods doesn't show that they're right.", "quantities": [{"quantity": "the width of the film's window of self-limited growth up to 400 °C, in K (25 for each temperature in it)", "methods_and_checks": ["Our own mean-field simulations of thermal ALD on one face of the film, every 25 °C from 50 to 650 °C, with rate constants from plane-wave DFT: rev-vdW-DF2's structures and vibrations, and each functional's single points. Doses are 10 Pa of the precursor for 2 s and 100 Pa of each co-reactant for 10 s. optB88-vdW is close kin to rev-vdW-DF2, and RPBE has no dispersion, which can give a molecule a false barrier to landing. The model has only the film's own surface and buries free carbon only where a quantity says so, so it can miss the decomposition that ends a real window. It assumes that by-products never return, so that an uphill cycle can run, that a dose of Si or B limits itself, and that just one layer of a compound film can react in a cycle, and mixes freely. It also assumes that H and a co-reactant's own species don't crowd the precursor's, though in DFT's layers they do. Many windows rest on that, so a note gives rev-vdW-DF2's value with shared crowding where it differs. Each cycle has its own list of steps, whose choice can change a carbon-bearing precursor's growth hundreds of times, and decide whether there is any. A full layer can jam, since a step's products need their whole size in it, which can give a false lack of growth. Growth can be very sensitive to those sizes: making one residue 7% smaller cut one cycle's a hundredfold, and giving fragments that differ only in H their own sizes, in place of one, moved some onsets by over 200 K, in several functionals alike. Growth counts as the film's where it's near its composition, the precursor doesn't go on depositing with its residues, and no one foreign solid stays favoured, with over one atom a nm² of its foreign elements on the face, through all the doses (in unlimited growth, the precursor's) of the last cycle, or of most of the last ones where they swing. One usually is after some dose, so a real film may be impure. Growth doesn't count as self-limited where a longer dose of the precursor, or of a co-reactant with Al or Zn, was found to raise the deposit steeply, to several layers. All four functionals put every checked deposition from a halide, a carbonyl or RuO4 too far uphill, by about half of its enthalpy's mean size, so a lack of growth, or etching, may be false even where they agree. This model missed our pass mark against published processes (70% of each outcome right, and temperatures within 50 K, better than guessing their median and 75% in order). So did an earlier version, whose cases guided its changes. It ran at its own doses, on flat faces, and is fitted to no case, but wasn't built blind to any. Growth counted, self-limited or not, at any temperature that the paper tried, unless one foreign solid stayed favoured. The figures are rev-vdW-DF2's. Its new cases are too few for a pass. Of 6 processes that grew the metal, it grew it in 3, but all of those are just old cases with one more dose. In 6 that grew an oxide or a nitride, it grew no metal, but nothing else either. For 7 precursors, its temperatures of decomposition were a mean 219 K from the published ones (42% of the absolute temperature; +162 K with its sign), or 120 K (23%; +40 K) if their carbon can become graphite, against 85 K for guessing their median. Many of the published ones are only upper bounds, and one is disputed. On the old cases, which are no test of the changes, it grew the metal in 19 of the 24 that did (RPBE in 4, and rev-vdW-DF2 in 2 if every adsorbate crowds every other), and wrongly in 3 of the 11 that didn't. It was off by 78 K (16%; +58 K) in 18 lowest reported temperatures of growth, against 47 K for guessing, and by 267 K (50%; +255 K) in 8 of decomposition, or 126 K (24%; +37 K) with graphite, against 86 K. Temperatures outside 50 to 650 °C count as those ends, and without graphite 9 of the 15 precursors didn't decompose below 650 °C. Most of the processes that grew the metal burn the ligands of Ru, Rh or Ir, and none confirms the model's growth from a chloride, or of a silicide or an aluminide. The model also missed our pass mark on published processes for Co, Cu, Ni, Pt, W and four nitrides, with no silicide or aluminide among them. They were listed beforehand, but the model was then changed after runs on closely related cycles, and a few weren't calculated. In rev-vdW-DF2 it grew the metal in 13 of 15 that did (7 if every adsorbate crowds every other, and 4 in RPBE), though two of those were only a Cu precursor's own decomposition. The count stayed at 13 until more of nitrogen's steps were added, which made it 14, but that came after these results had been seen, so the gain is no test. It grew the metal in just 2 of 12 more that had been set aside as poorer tests. It grew a conducting nitride in 2 of 10 that did, and only from 450 °C. Of 28 that gave an oxide, another nitride or nothing, it wrongly grew the conductor in 11 (4 with that crowding), and nothing in 14. With O₂ or O₃ as the only co-reactant, all 12 processes of Co, Cu, Ni and W really gave oxides, but it gave the metal in 7. It was off by a mean 122 K (23% of the absolute temperature; +89 K with its sign) in 11 lowest reported temperatures of growth, most of all on the nitrides, against 79 K for guessing their median. In 11 temperatures of decomposition, many only bounds and none on Cu or Ni, it was off by 264 K (51%; +264 K), or 135 K (26%; +84 K) with graphite, against 66 K. Those figures count as 650 °C the 2 that didn't grow below that, and the 7 that didn't decompose (1 with graphite)."], "members": [{"member": "Al(C2H5)3", "note": "The precursor's carbon has no sink in the model's main runs, so any that stays shuts the face, and limits the growth by assumption. A lack of deposition by the precursor alone, or a window's upper end, is therefore no sign that it's stable. In the other limit, if its carbon can also become graphite with no barrier, which may be too easy, the precursor alone first goes on depositing at 400 °C in rev-vdW-DF2. Only bare C atoms and chains become graphite, so any other fragments can jam the face, and delay that by over 100 K.", "rev-vdW-DF2": 0.0, "r²SCAN+rVV10": 0.0, "optB88-vdW": 0.0, "RPBE": 0.0}, {"member": "Al(CH3)2Cl and then H2", "note": "The precursor's carbon has no sink in the model's main runs, so any that stays shuts the face, and limits the growth by assumption. A lack of deposition by the precursor alone, or a window's upper end, is therefore no sign that it's stable. In the other limit, if its carbon can also become graphite with no barrier, which may be too easy, the precursor alone first goes on depositing at 400 °C in rev-vdW-DF2. Only bare C atoms and chains become graphite, so any other fragments can jam the face, and delay that by over 100 K.", "rev-vdW-DF2": 0.0, "r²SCAN+rVV10": 0.0, "optB88-vdW": 0.0, "RPBE": 0.0}, {"member": "Al(CH3)3", "note": "The precursor's carbon has no sink in the model's main runs, so any that stays shuts the face, and limits the growth by assumption. A lack of deposition by the precursor alone, or a window's upper end, is therefore no sign that it's stable. In the other limit, if its carbon can also become graphite with no barrier, which may be too easy, the precursor alone first goes on depositing at 400 °C in rev-vdW-DF2. Only bare C atoms and chains become graphite, so any other fragments can jam the face, and delay that by over 100 K. Near or below the simulated amounts of C*, DFT's layers rebuild the face or react, so their saturation is unsure, and a real face may go on reacting.", "rev-vdW-DF2": 0.0, "r²SCAN+rVV10": 0.0, "optB88-vdW": 0.0, "RPBE": 0.0}, {"member": "Al(CH3)3 and then H2", "note": "The precursor's carbon has no sink in the model's main runs, so any that stays shuts the face, and limits the growth by assumption. A lack of deposition by the precursor alone, or a window's upper end, is therefore no sign that it's stable. In the other limit, if its carbon can also become graphite with no barrier, which may be too easy, the precursor alone first goes on depositing at 400 °C in rev-vdW-DF2. Only bare C atoms and chains become graphite, so any other fragments can jam the face, and delay that by over 100 K. In rev-vdW-DF2 at 200 °C a dose converts or removes nearly all of the main solid in the one layer within reach, so with a deeper reach it might go on.", "rev-vdW-DF2": 0.0, "r²SCAN+rVV10": 0.0, "optB88-vdW": 0.0, "RPBE": 0.0}, {"member": "Al(CH3CH(CH2)CH3)3", "note": "The precursor's carbon has no sink in the model's main runs, so any that stays shuts the face, and limits the growth by assumption. A lack of deposition by the precursor alone, or a window's upper end, is therefore no sign that it's stable. In the other limit, if its carbon can also become graphite with no barrier, which may be too easy, the precursor alone first goes on depositing at 400 °C in rev-vdW-DF2. Only bare C atoms and chains become graphite, so any other fragments can jam the face, and delay that by over 100 K.", "rev-vdW-DF2": 0.0, "r²SCAN+rVV10": 0.0, "optB88-vdW": 0.0, "RPBE": 0.0}, {"member": "Al(N(CH3)2)3 and then H2", "note": "The precursor's carbon has no sink in the model's main runs, so any that stays shuts the face, and limits the growth by assumption. A lack of deposition by the precursor alone, or a window's upper end, is therefore no sign that it's stable. In the other limit, if its carbon can also become graphite with no barrier, which may be too easy, the precursor alone first goes on depositing at 400 °C in rev-vdW-DF2. Only bare C atoms and chains become graphite, so any other fragments can jam the face, and delay that by over 100 K. Near or below the simulated amounts of N*, DFT's layers rebuild the face or react, so their saturation is unsure, and a real face may go on reacting.", "rev-vdW-DF2": 0.0, "r²SCAN+rVV10": 0.0, "optB88-vdW": 0.0, "RPBE": 0.0}, {"member": "AlCl3 and then H2", "note": "The precursor's carbon has no sink in the model's main runs, so any that stays shuts the face, and limits the growth by assumption. A lack of deposition by the precursor alone, or a window's upper end, is therefore no sign that it's stable. In the other limit, if its carbon can also become graphite with no barrier, which may be too easy, the precursor alone first goes on depositing at 400 °C in rev-vdW-DF2. Only bare C atoms and chains become graphite, so any other fragments can jam the face, and delay that by over 100 K.", "rev-vdW-DF2": 0.0, "r²SCAN+rVV10": 0.0, "optB88-vdW": 0.0, "RPBE": 0.0}, {"member": "AlH(CH3)2", "note": "The precursor's carbon has no sink in the model's main runs, so any that stays shuts the face, and limits the growth by assumption. A lack of deposition by the precursor alone, or a window's upper end, is therefore no sign that it's stable. In the other limit, if its carbon can also become graphite with no barrier, which may be too easy, the precursor alone first goes on depositing at 400 °C in rev-vdW-DF2. Only bare C atoms and chains become graphite, so any other fragments can jam the face, and delay that by over 100 K. In optB88-vdW and RPBE the equations couldn't be integrated at some temperatures up to 400 °C, which count as giving no growth.", "rev-vdW-DF2": 0.0, "r²SCAN+rVV10": 0.0, "optB88-vdW": 0.0, "RPBE": 0.0}, {"member": "AlH3(N(CH3)3)", "note": "The precursor's carbon has no sink in the model's main runs, so any that stays shuts the face, and limits the growth by assumption. A lack of deposition by the precursor alone, or a window's upper end, is therefore no sign that it's stable. In the other limit, if its carbon can also become graphite with no barrier, which may be too easy, the precursor alone first goes on depositing at 400 °C in rev-vdW-DF2. Only bare C atoms and chains become graphite, so any other fragments can jam the face, and delay that by over 100 K.", "rev-vdW-DF2": 0.0, "r²SCAN+rVV10": 0.0, "optB88-vdW": 0.0, "RPBE": 0.0}, {"member": "AlI3 and then H2", "note": "The precursor's carbon has no sink in the model's main runs, so any that stays shuts the face, and limits the growth by assumption. A lack of deposition by the precursor alone, or a window's upper end, is therefore no sign that it's stable. In the other limit, if its carbon can also become graphite with no barrier, which may be too easy, the precursor alone first goes on depositing at 400 °C in rev-vdW-DF2. Only bare C atoms and chains become graphite, so any other fragments can jam the face, and delay that by over 100 K.", "rev-vdW-DF2": 0.0, "r²SCAN+rVV10": 0.0, "optB88-vdW": 0.0, "RPBE": 0.0}], "agreement": {"margin": 25.0, "all methods but RPBE": {"on_each_member's_sign": {"agree": 0, "disagree": 0, "too_close_to_tell": 10}, "on_each_pair's_order": {"agree": 0, "disagree": 0, "too_close_to_tell": 45}}, "all methods": {"on_each_member's_sign": {"agree": 0, "disagree": 0, "too_close_to_tell": 10}, "on_each_pair's_order": {"agree": 0, "disagree": 0, "too_close_to_tell": 45}}, "r²SCAN+rVV10 against rev-vdW-DF2": {"on_each_member's_sign": {"agree": 0, "disagree": 0, "too_close_to_tell": 10}, "on_each_pair's_order": {"agree": 0, "disagree": 0, "too_close_to_tell": 45}, "mean_difference": 0.0, "mean_absolute_difference_as_percent_of_the_mean_size": null, "mean_absolute_difference_in_changes_between_members_as_percent_of_their_mean_size": null}, "optB88-vdW against rev-vdW-DF2": {"on_each_member's_sign": {"agree": 0, "disagree": 0, "too_close_to_tell": 10}, "on_each_pair's_order": {"agree": 0, "disagree": 0, "too_close_to_tell": 45}, "mean_difference": 0.0, "mean_absolute_difference_as_percent_of_the_mean_size": null, "mean_absolute_difference_in_changes_between_members_as_percent_of_their_mean_size": null}, "RPBE against rev-vdW-DF2": {"on_each_member's_sign": {"agree": 0, "disagree": 0, "too_close_to_tell": 10}, "on_each_pair's_order": {"agree": 0, "disagree": 0, "too_close_to_tell": 45}, "mean_difference": 0.0, "mean_absolute_difference_as_percent_of_the_mean_size": null, "mean_absolute_difference_in_changes_between_members_as_percent_of_their_mean_size": null}}}]}